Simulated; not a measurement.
{"series": "Adsorption of AlMe2Cl on monoclinic HfO₂(001), beyond DFT", "what_changes": "how the surface is ended", "about": "These values are gathered from the members' own records, and the series may have further members that aren't given here. A pair of members is compared in the methods that have both. The methods disagree on it if two put it in opposite orders, each by more than any stated margin, and it's otherwise too close to tell if one is within that margin. Signs are counted likewise. A percentage is null where the mean size is within the margin. Agreement between methods doesn't show that they're right.", "quantities": [{"quantity": "adsorption energy, in eV", "methods_and_checks": ["Plane-wave PAW DFT, with one adsorbate in a periodic slab's cell. A learned potential proposed the poses, r²SCAN+rVV10 relaxed the best, and the other functionals took its lowest structure, which they relaxed again on metals and left as it was elsewhere, so another form may be lower in them. Each value is for the lowest structure found in which the adsorbate stays whole, counted from the clean slab and the free adsorbate, and is negative for binding. A member that reacted in every start, or in effect in its lowest structure, is missing. Reactions weren't searched for and no barrier was calculated, so a member with no remark on a lower product may be only metastable too. Members can also differ in their cell, as each one's coverage shows, and unlike surfaces in their slab's thickness and in how fully they're ended. The methods beyond DFT are single points on r²SCAN+rVV10's structures. The RPA takes the whole slab and PBEsol's orbitals, and rSE adds renormalised single excitations. A CCSD(T)-corrected value is RPA+rSE's on the slab, or failing that r²SCAN+rVV10's, plus CCSD(T)'s difference from it on a capped cluster."], "members": [{"member": "bare monoclinic HfO₂(001)", "note": "0.9 per nm²; Cl bonded to the surface's Hf at 2.46 Å, with 1 Hf–O bond of the slab opened; counted from a metastable form of the clean slab; counted from the monomer, though its vapour can be largely dimers; in r²SCAN+rVV10 its class is unchecked against measurements; in RPA+rSE its class is unchecked against measurements", "RPA+rSE": -3.22, "RPA": -3.19, "r²SCAN+rVV10": -3.39, "rev-vdW-DF2": -2.9, "RPBE-D3": -2.68, "HSE06-D3": -3.56, "ωB97M-V": -3.39}, {"member": "fluorinated monoclinic HfO₂(001), with 7.6 bridging F per nm²", "note": "0.9 per nm²; Cl bonded to the surface's Hf at 2.60 Å; counted from a metastable form of the clean slab; counted from the monomer, though its vapour can be largely dimers; in r²SCAN+rVV10 its class is unchecked against measurements; in RPA+rSE its class is unchecked against measurements", "RPA+rSE": -2.12, "RPA": -1.94, "r²SCAN+rVV10": -2.15, "rev-vdW-DF2": -1.82, "RPBE-D3": -1.63, "HSE06-D3": -2.24, "ωB97M-V": -2.2}, {"member": "aminated monoclinic HfO₂(001), with 3.8 bridging NH₂ and 3.8 bridging OH per nm²", "note": "0.9 per nm²; Al bonded to the surface's O at 1.84 Å, hydrogen-bonded; counted from a metastable form of the clean slab; counted from the monomer, though its vapour can be largely dimers; in r²SCAN+rVV10 its class is unchecked against measurements; in RPA+rSE its class is unchecked against measurements", "RPA+rSE": -2.05, "RPA": -1.84, "r²SCAN+rVV10": -2.1, "rev-vdW-DF2": -1.75, "RPBE-D3": -1.69, "HSE06-D3": -2.25, "ωB97M-V": -2.17}, {"member": "hydroxylated monoclinic HfO₂(001), with 7.6 bridging OH per nm²", "note": "0.9 per nm²; Al bonded to the surface's O at 1.82 Å; counted from the monomer, though its vapour can be largely dimers; in r²SCAN+rVV10 its class is unchecked against measurements; in RPA+rSE its class is unchecked against measurements", "RPA+rSE": -2.2, "RPA": -2.01, "r²SCAN+rVV10": -2.28, "rev-vdW-DF2": -1.92, "RPBE-D3": -1.75, "HSE06-D3": -2.4, "ωB97M-V": -2.32}], "agreement": {"margin": 0.05, "all methods": {"on_each_member's_sign": {"agree": 4, "disagree": 0}, "on_each_pair's_order": {"agree": 5, "disagree": 1}}, "RPA against RPA+rSE": {"on_each_member's_sign": {"agree": 4, "disagree": 0}, "on_each_pair's_order": {"agree": 6, "disagree": 0}, "mean_difference": 0.153, "mean_absolute_difference_as_percent_of_the_mean_size": 6.4, "mean_absolute_difference_in_changes_between_members_as_percent_of_their_mean_size": 15.3}, "r²SCAN+rVV10 against RPA+rSE": {"on_each_member's_sign": {"agree": 4, "disagree": 0}, "on_each_pair's_order": {"agree": 5, "disagree": 0, "too_close_to_tell": 1}, "mean_difference": -0.0825, "mean_absolute_difference_as_percent_of_the_mean_size": 3.4, "mean_absolute_difference_in_changes_between_members_as_percent_of_their_mean_size": 12.5}, "rev-vdW-DF2 against RPA+rSE": {"on_each_member's_sign": {"agree": 4, "disagree": 0}, "on_each_pair's_order": {"agree": 6, "disagree": 0}, "mean_difference": 0.3, "mean_absolute_difference_as_percent_of_the_mean_size": 12.5, "mean_absolute_difference_in_changes_between_members_as_percent_of_their_mean_size": 3.3}, "RPBE-D3 against RPA+rSE": {"on_each_member's_sign": {"agree": 4, "disagree": 0}, "on_each_pair's_order": {"agree": 5, "disagree": 1}, "mean_difference": 0.46, "mean_absolute_difference_as_percent_of_the_mean_size": 19.2, "mean_absolute_difference_in_changes_between_members_as_percent_of_their_mean_size": 16.2}, "HSE06-D3 against RPA+rSE": {"on_each_member's_sign": {"agree": 4, "disagree": 0}, "on_each_pair's_order": {"agree": 5, "disagree": 0, "too_close_to_tell": 1}, "mean_difference": -0.215, "mean_absolute_difference_as_percent_of_the_mean_size": 9.0, "mean_absolute_difference_in_changes_between_members_as_percent_of_their_mean_size": 18.4}, "ωB97M-V against RPA+rSE": {"on_each_member's_sign": {"agree": 4, "disagree": 0}, "on_each_pair's_order": {"agree": 5, "disagree": 0, "too_close_to_tell": 1}, "mean_difference": -0.122, "mean_absolute_difference_as_percent_of_the_mean_size": 5.1, "mean_absolute_difference_in_changes_between_members_as_percent_of_their_mean_size": 7.5}}}]}